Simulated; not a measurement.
{"series": "Adsorption of aniline on amorphous HfO₂", "what_changes": "how the surface is ended", "about": "These values are gathered from the members' own records, and the series may have further members that aren't given here. A pair of members is compared in the methods that have both. The methods disagree on it if two put it in opposite orders, each by more than any stated margin, and it's otherwise too close to tell if one is within that margin. Signs are counted likewise. A percentage is null where the mean size is within the margin. Agreement between methods doesn't show that they're right.", "quantities": [{"quantity": "adsorption energy, in eV", "methods_and_checks": ["Plane-wave PAW DFT, with one adsorbate in a periodic slab's cell. A learned potential proposed the poses, r²SCAN+rVV10 relaxed the best, and the other functionals took its lowest structure, which they relaxed again on metals and left as it was elsewhere, so another form may be lower in them. Each value is for the lowest structure found in which the adsorbate stays whole, counted from the clean slab and the free adsorbate, and is negative for binding. A member that reacted in every start, or in effect in its lowest structure, is missing. Reactions weren't searched for and no barrier was calculated, so a member with no remark on a lower product may be only metastable too. Members can also differ in their cell, as each one's coverage shows, and unlike surfaces in their slab's thickness and in how fully they're ended."], "members": [{"member": "bare amorphous HfO₂", "note": "0.8 per nm²; N bonded to the surface's Hf at 2.35 Å, hydrogen-bonded; its class is unchecked against measurements", "r²SCAN+rVV10": -2.13, "rev-vdW-DF2": -1.85, "RPBE-D3": -1.92, "HSE06-D3": -2.3, "ωB97M-V": -2.27}, {"member": "amorphous HfO₂ with 6.7 F per nm²", "note": "0.8 per nm²; N bonded to the surface's Hf at 2.47 Å, reaching below the outermost atoms; counted from a metastable form of the clean slab; its class is unchecked against measurements", "r²SCAN+rVV10": -1.63, "rev-vdW-DF2": -1.33, "RPBE-D3": -1.31, "HSE06-D3": -1.67, "ωB97M-V": -1.71}, {"member": "amorphous HfO₂ with 6.7 OH per nm²", "note": "0.8 per nm²; N bonded to the surface's Hf at 2.46 Å, hydrogen-bonded, reaching below the outermost atoms; its class is unchecked against measurements", "r²SCAN+rVV10": -1.37, "rev-vdW-DF2": -1.15, "RPBE-D3": -1.23, "HSE06-D3": -1.51, "ωB97M-V": -1.47}], "agreement": {"margin": 0.05, "all methods": {"on_each_member's_sign": {"agree": 3, "disagree": 0}, "on_each_pair's_order": {"agree": 3, "disagree": 0}}, "rev-vdW-DF2 against r²SCAN+rVV10": {"on_each_member's_sign": {"agree": 3, "disagree": 0}, "on_each_pair's_order": {"agree": 3, "disagree": 0}, "mean_difference": 0.267, "mean_absolute_difference_as_percent_of_the_mean_size": 15.6, "mean_absolute_difference_in_changes_between_members_as_percent_of_their_mean_size": 10.5}, "RPBE-D3 against r²SCAN+rVV10": {"on_each_member's_sign": {"agree": 3, "disagree": 0}, "on_each_pair's_order": {"agree": 3, "disagree": 0}, "mean_difference": 0.223, "mean_absolute_difference_as_percent_of_the_mean_size": 13.1, "mean_absolute_difference_in_changes_between_members_as_percent_of_their_mean_size": 23.7}, "HSE06-D3 against r²SCAN+rVV10": {"on_each_member's_sign": {"agree": 3, "disagree": 0}, "on_each_pair's_order": {"agree": 3, "disagree": 0}, "mean_difference": -0.117, "mean_absolute_difference_as_percent_of_the_mean_size": 6.8, "mean_absolute_difference_in_changes_between_members_as_percent_of_their_mean_size": 17.1}, "ωB97M-V against r²SCAN+rVV10": {"on_each_member's_sign": {"agree": 3, "disagree": 0}, "on_each_pair's_order": {"agree": 3, "disagree": 0}, "mean_difference": -0.107, "mean_absolute_difference_as_percent_of_the_mean_size": 6.2, "mean_absolute_difference_in_changes_between_members_as_percent_of_their_mean_size": 7.9}}}]}